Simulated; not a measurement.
{"material": "P-3m1 La₂O₂S(0001) on I4/mmm Ba₄As₂O(001)", "family": "junctions of semiconductors and insulators", "design": {"substrate": "Ba4As2O", "film": "La2O2S", "fit": 1}, "method": "One abrupt interface between two stoichiometric slabs in vacuum, at 0 K, with the film strained to the substrate. Indices are on the axes of each space group's standard setting. Each crystal was relaxed beforehand in r²SCAN+rVV10 in VASP. The learned potential PET-MAD ranked its faces and endings, and with D3 chose the arrangement, and but for magnetic metals and some other magnets set the film's thinning and inner displacements and each slab's far face, which DFT holds as they are. r²SCAN+rVV10 in our DFT code (PAW, 480 eV, dipole correction) relaxed up to 6 Å on each side of the interface, and the same atoms of each slab alone, for up to three pairs of endings. The values are those of the pair with the highest work of separation less the cost of its two cuts, which is the potential's less what the bare slabs gain in DFT. Band edges are those of the unstrained bulk crystals in HSE06, plus any spin–orbit shift from r²SCAN in VASP, lined up by the atoms' potentials in each slab's middle, and followed to the interface along any field there.", "check_against_measurements": {"summary": "The valence offsets were compared with published measurements on 103 pairs, whatever face was measured, and the conduction offsets on 40, many of them derived from measured gaps. They were 0.91 and 0.93 eV off (root mean square). Half of the valence offsets were within 0.38 eV, but 19 missed by over 1 eV, and the worst by 3.9 eV. Sorted afterwards, those with a face that is said to be made neutral by a partly filled plane, or with a warning of a field, did no better than predicting no change, and those with a gap of over 6 eV were about 1.2 eV off. The work and the dipole are unchecked. About a fifth of the library was added after this comparison: most of its magnets, ordered alloys and semimetals, every crystal of over 24 atoms, and those with Pr, Nd or a noble gas.", "properties": {"valence offset": {"bar": "missed, with a mean error in a change of 0.92 eV, against a bar of 0.35 and 1.76 for predicting no change", "least_change_taken_as_resolved": "0.95 eV"}, "conduction offset": {"bar": "missed, with a mean error in a change of 0.70 eV, against a bar of 0.35 and 1.42 for predicting no change", "least_change_taken_as_resolved": "0.95 eV"}}}, "known_limit": "Our DFT code often warns that a k-mesh, which is shifted off Γ, lacks the crystal's symmetry. For 107 bulk crystals with that warning, the HSE06 gaps were within 0.1 eV of VASP's. Its effect on the slabs is untested.", "warnings": ["Nothing tests how far the two crystals would react in time, or whether this interface could be grown. Other faces, endings or oxygen contents can give very different values."], "substrate": {"formula": "Ba4As2O", "space_group": "I4/mmm", "lattice_lengths_A": [5.136, 5.136, 17.242], "face": "(001)", "cells_in_the_ending": 1, "outer_planes_before_relaxing": "Ba, As at 0.7 Å", "on_the_relaxed_bare_face": "each element's outermost atom lies at a depth of 0.0 Å for Ba, 0.7 Å for As and 2.5 Å for O", "hse06_gap_eV": 1.13, "r2scan_rvv10_gap_without_spin_orbit_coupling_eV": 0.94, "spin_orbit_coupling_included": true, "bare_ionisation_energy_eV": 3.34, "bare_electron_affinity_eV": 2.21}, "film": {"formula": "La2O2S", "space_group": "P-3m1", "lattice_lengths_A": [4.042, 4.042, 6.931], "face": "(0001)", "cells_in_the_ending": 1, "outer_planes_before_relaxing": "O, La at 0.6 Å, S at 2.6 Å", "on_the_relaxed_bare_face": "each element's outermost atom lies at a depth of 0.0 Å for O, 0.5 Å for La and 2.5 Å for S", "note": "The lattice lengths are the unstrained crystal's, and the bare levels the strained film's.", "hse06_gap_eV": 4.08, "r2scan_rvv10_gap_without_spin_orbit_coupling_eV": 3.34, "spin_orbit_coupling_included": true, "bare_ionisation_energy_eV": 5.55, "bare_electron_affinity_eV": 1.47}, "fit": "9 cells of La₂O₂S(0001) on 5 of Ba₄As₂O(001), with [1-100] along [1-10], in 131.9 Å² and 240 atoms; the film is strained by +3.7% and −0.2% in the plane and −1.4% along its normal", "values": {"valence_offset_eV": -2.33, "conduction_offset_eV": 0.62, "work_of_separation_J_per_m2": 0.59, "shortest_distance_across_A": 2.56, "interface_dipole_eV": -0.12, "alignment": "straddling (type I), with the lower conduction edge in Ba₄As₂O and the higher valence edge in Ba₄As₂O"}, "standard_errors": {}, "definitions": {"valence_offset_eV": "The film's valence edge less the substrate's.", "conduction_offset_eV": "The film's conduction edge less the substrate's.", "work_of_separation_J_per_m2": "The energy to part the interface into two relaxed slabs, with the film still strained.", "shortest_distance_across_A": "The shortest distance between an atom of the substrate and one of the film.", "interface_dipole_eV": "How far joining raises the film's levels against the substrate's, from where a common vacuum level puts them."}, "search": ["the learned potential PET-MAD, with D3's dispersion, relaxed 32 placings, and has a work of separation of 0.64 J/m² for this one", "Ba₄As₂O ends, before relaxing and in one cell of its face, in Ba, As at 0.7 Å", "La₂O₂S ends, before relaxing and in one cell of its face, in O, La at 0.6 Å, S at 2.6 Å"], "other_endings": [], "bonding": "shortest distance across 2.56 Å (O–Ba, the film's atom first); contacts within 1.17 times their covalent radii and 0.7 Å of both atoms' shortest: O–Ba 4.5 per nm² at 2.56–2.93 Å, La–As 3.0 per nm² at 3.39–3.64 Å, La–Ba 0.8 per nm² at 3.45 Å", "structure": {"cell_A": [[5.136, 5.136, 0.0], [-15.408, 10.272, 0.0], [0.0, 0.0, 57.6]], "symbols": "Ba As Ba Ba O As Ba Ba As Ba Ba O As Ba Ba As Ba Ba O As Ba Ba As Ba Ba O As Ba Ba As Ba Ba O As Ba Ba As Ba Ba O As Ba Ba As Ba Ba O As Ba Ba As Ba Ba O As Ba Ba As Ba Ba O As Ba Ba As Ba Ba O As Ba Ba As Ba Ba O As Ba Ba As Ba Ba O As Ba Ba As Ba Ba O As Ba Ba As Ba Ba O As Ba Ba As Ba Ba O As Ba O La S La O O La S La O O La S La O O La S La O O La S La O O La S La O O La S La O O La S La O O La S La O O La S La O O La S La O O La S La O O La S La O O La S La O O La S La O O La S La O O La S La O O La S La O O La S La O O La S La O O La S La O O La S La O O La S La O O La S La O O La S La O O La S La O O La S La O", "substrate_atoms": 105, "positions_from_the_learned_potential_A": [[-10.27, 10.29, 6.5], [-7.71, 12.84, 7.23], [-7.71, 10.27, 9.48], [-10.28, 12.85, 9.48], [-10.27, 10.28, 9.07], [-7.7, 12.84, 11.97], [-10.27, 10.27, 12.65], [-7.7, 12.84, 15.23], [-10.27, 10.27, 15.91], [-10.27, 12.84, 18.25], [-7.7, 10.27, 18.25], [-7.7, 12.84, 18.25], [-10.27, 10.27, 20.59], [-7.7, 12.84, 21.27], [-10.27, 10.27, 23.85], [-7.7, 12.84, 24.53], [-7.67, 10.56, 27.06], [-10.37, 12.83, 26.76], [-10.25, 10.25, 26.67], [-7.74, 13.04, 29.34], [-10.7, 10.38, 29.86], [-5.13, 5.15, 6.5], [-2.57, 7.7, 7.23], [-2.57, 5.14, 9.48], [-5.14, 7.71, 9.48], [-5.13, 5.14, 9.07], [-2.57, 7.7, 11.97], [-5.14, 5.14, 12.65], [-2.57, 7.7, 15.23], [-5.14, 5.14, 15.91], [-5.14, 7.7, 18.25], [-2.57, 5.14, 18.25], [-2.57, 7.7, 18.25], [-5.14, 5.14, 20.59], [-2.57, 7.7, 21.27], [-5.14, 5.14, 23.85], [-2.57, 7.7, 24.53], [-2.53, 5.29, 26.89], [-5.29, 7.71, 26.73], [-5.12, 5.11, 26.66], [-2.52, 7.77, 29.24], [-5.31, 5.16, 29.74], [-5.13, 10.29, 6.5], [-7.71, 7.7, 7.23], [-7.71, 5.14, 9.48], [-10.28, 7.71, 9.48], [-5.13, 10.28, 9.07], [-7.7, 7.7, 11.97], [-5.14, 10.27, 12.65], [-7.7, 7.7, 15.23], [-5.14, 10.27, 15.91], [-10.27, 7.7, 18.25], [-2.57, 10.27, 18.25], [-7.7, 7.7, 18.25], [-5.14, 10.27, 20.59], [-7.7, 7.7, 21.27], [-5.14, 10.27, 23.85], [-7.7, 7.7, 24.53], [-2.57, 10.12, 26.76], [-10.0, 7.74, 27.06], [-5.15, 10.29, 26.69], [-7.5, 7.66, 29.35], [-5.0, 9.85, 29.85], [0.0, 0.01, 6.5], [2.56, 2.57, 7.23], [-12.84, 10.27, 9.48], [-0.0, 2.57, 9.48], [0.0, 0.0, 9.07], [2.57, 2.57, 11.97], [0.0, 0.0, 12.65], [2.57, 2.57, 15.23], [0.0, 0.0, 15.91], [-0.0, 2.57, 18.25], [-12.84, 10.27, 18.25], [2.57, 2.57, 18.25], [0.0, 0.0, 20.59], [2.57, 2.57, 21.27], [0.0, 0.0, 23.85], [2.57, 2.57, 24.53], [-12.84, 10.18, 26.73], [0.01, 2.59, 26.87], [5.11, 5.13, 26.64], [-12.78, 12.86, 29.24], [-10.24, 15.25, 29.74], [0.0, 5.15, 6.5], [-2.57, 2.57, 7.23], [2.57, 5.14, 9.48], [-0.0, 7.71, 9.48], [0.0, 5.14, 9.07], [-2.57, 2.57, 11.97], [-0.0, 5.14, 12.65], [-2.57, 2.57, 15.23], [-0.0, 5.14, 15.91], [-0.0, 7.7, 18.25], [2.57, 5.14, 18.25], [-2.57, 2.57, 18.25], [-0.0, 5.14, 20.59], [-2.57, 2.57, 21.27], [-0.0, 5.14, 23.85], [-2.57, 2.57, 24.53], [2.54, 5.17, 26.98], [0.19, 7.69, 26.98], [0.01, 5.14, 26.55], [-2.48, 2.62, 29.35], [-0.3, 4.82, 30.19], [0.45, 5.6, 51.1], [-1.81, 6.2, 50.55], [-1.24, 3.91, 48.61], [0.47, 5.63, 46.67], [-1.82, 6.18, 46.06], [0.48, 5.63, 44.3], [-1.81, 6.19, 43.68], [-1.24, 3.91, 41.76], [0.47, 5.62, 39.84], [-1.82, 6.18, 39.22], [0.48, 5.63, 37.47], [-1.83, 6.2, 36.87], [-1.26, 3.89, 35.02], [0.52, 5.68, 33.38], [-1.64, 5.98, 32.38], [-2.4, 8.46, 51.1], [-4.66, 9.06, 50.55], [-4.09, 6.76, 48.61], [-2.38, 8.48, 46.67], [-4.68, 9.03, 46.06], [-2.37, 8.49, 44.3], [-4.66, 9.04, 43.68], [-4.09, 6.76, 41.76], [-2.38, 8.48, 39.84], [-4.68, 9.03, 39.22], [-2.37, 8.49, 37.47], [-4.65, 9.03, 36.85], [-4.11, 6.77, 34.77], [-2.4, 8.34, 32.67], [-4.69, 9.18, 32.25], [-3.54, 4.46, 51.1], [-5.8, 5.06, 50.55], [-0.1, 7.91, 48.61], [-3.52, 4.48, 46.67], [-5.82, 5.04, 46.06], [-3.51, 4.49, 44.3], [-5.8, 5.05, 43.68], [-0.1, 7.9, 41.76], [-3.52, 4.48, 39.84], [-5.82, 5.04, 39.22], [-3.51, 4.49, 37.47], [-5.82, 5.06, 36.85], [-0.2, 7.98, 34.94], [-3.47, 4.4, 33.06], [-5.77, 4.97, 32.21], [-5.25, 11.31, 51.1], [-7.51, 11.91, 50.55], [-6.95, 9.62, 48.61], [-5.23, 11.33, 46.67], [-7.53, 11.89, 46.06], [-5.22, 11.34, 44.3], [-7.52, 11.9, 43.68], [-6.95, 9.61, 41.76], [-5.23, 11.33, 39.84], [-7.53, 11.89, 39.22], [-5.22, 11.34, 37.47], [-7.53, 11.9, 36.87], [-6.89, 9.56, 34.97], [-5.23, 11.41, 33.21], [-7.48, 11.82, 32.68], [-6.39, 7.32, 51.1], [-8.65, 7.92, 50.55], [-8.09, 5.62, 48.61], [-6.37, 7.34, 46.67], [-8.67, 7.89, 46.06], [-6.36, 7.34, 44.3], [-8.66, 7.9, 43.68], [-8.09, 5.62, 41.76], [-6.38, 7.33, 39.84], [-8.67, 7.89, 39.22], [-6.36, 7.34, 37.47], [-8.66, 7.89, 36.87], [-8.04, 5.57, 34.86], [-6.53, 7.34, 32.86], [-8.74, 7.95, 32.67], [-13.24, 9.03, 51.1], [-10.37, 14.76, 50.55], [-9.8, 12.47, 48.61], [-13.22, 9.05, 46.67], [-10.38, 14.74, 46.06], [-13.21, 9.06, 44.3], [-10.37, 14.75, 43.68], [-9.8, 12.47, 41.76], [-13.22, 9.05, 39.84], [-10.38, 14.74, 39.22], [-13.21, 9.06, 37.47], [-10.36, 14.74, 36.85], [-9.86, 12.52, 34.87], [-13.23, 8.9, 32.87], [-10.44, 14.77, 32.21], [-9.25, 10.17, 51.1], [-11.51, 10.77, 50.55], [-10.94, 8.48, 48.61], [-9.23, 10.19, 46.67], [-11.53, 10.75, 46.06], [-9.22, 10.2, 44.3], [-11.51, 10.76, 43.68], [-10.94, 8.47, 41.76], [-9.23, 10.19, 39.84], [-11.53, 10.75, 39.22], [-9.22, 10.2, 37.47], [-11.53, 10.77, 36.85], [-11.0, 8.53, 34.97], [-9.15, 10.2, 33.22], [-11.38, 10.73, 32.25], [-0.69, 1.61, 51.1], [-2.95, 2.21, 50.55], [2.75, 5.05, 48.61], [-0.67, 1.63, 46.67], [-2.96, 2.19, 46.06], [-0.66, 1.64, 44.3], [-2.95, 2.2, 43.68], [2.76, 5.05, 41.76], [-0.67, 1.63, 39.84], [-2.96, 2.19, 39.22], [-0.66, 1.64, 37.47], [-2.96, 2.19, 36.88], [2.83, 4.95, 34.94], [-0.76, 1.68, 33.05], [-2.99, 2.16, 32.81], [-12.1, 13.02, 51.1], [1.05, 3.35, 50.55], [-13.8, 11.33, 48.61], [-12.08, 13.04, 46.67], [1.03, 3.33, 46.06], [-12.07, 13.05, 44.3], [1.04, 3.34, 43.68], [-13.79, 11.33, 41.76], [-12.08, 13.04, 39.84], [1.03, 3.33, 39.22], [-12.07, 13.05, 37.47], [1.05, 3.31, 36.87], [-13.8, 11.32, 34.77], [-12.23, 13.02, 32.66], [0.84, 3.51, 32.37]], "relaxed_positions_A": [[-10.27, 10.29, 6.5], [-7.71, 12.84, 7.23], [-7.71, 10.27, 9.48], [-10.28, 12.85, 9.48], [-10.27, 10.28, 9.07], [-7.7, 12.84, 11.97], [-10.27, 10.27, 12.65], [-7.7, 12.84, 15.23], [-10.27, 10.27, 15.91], [-10.27, 12.84, 18.25], [-7.7, 10.27, 18.25], [-7.7, 12.84, 18.25], [-10.27, 10.27, 20.59], [-7.7, 12.84, 21.27], [-10.27, 10.27, 23.85], [-7.7, 12.84, 24.53], [-7.68, 10.52, 27.06], [-10.35, 12.83, 26.75], [-10.26, 10.26, 26.83], [-7.78, 13.08, 29.33], [-10.68, 10.39, 29.81], [-5.13, 5.15, 6.5], [-2.57, 7.7, 7.23], [-2.57, 5.14, 9.48], [-5.14, 7.71, 9.48], [-5.13, 5.14, 9.07], [-2.57, 7.7, 11.97], [-5.14, 5.14, 12.65], [-2.57, 7.7, 15.23], [-5.14, 5.14, 15.91], [-5.14, 7.7, 18.25], [-2.57, 5.14, 18.25], [-2.57, 7.7, 18.25], [-5.14, 5.14, 20.59], [-2.57, 7.7, 21.27], [-5.14, 5.14, 23.85], [-2.57, 7.7, 24.53], [-2.55, 5.26, 26.87], [-5.25, 7.7, 26.71], [-5.14, 5.11, 26.74], [-2.52, 7.76, 29.3], [-5.27, 5.13, 29.68], [-5.13, 10.29, 6.5], [-7.71, 7.7, 7.23], [-7.71, 5.14, 9.48], [-10.28, 7.71, 9.48], [-5.13, 10.28, 9.07], [-7.7, 7.7, 11.97], [-5.14, 10.27, 12.65], [-7.7, 7.7, 15.23], [-5.14, 10.27, 15.91], [-10.27, 7.7, 18.25], [-2.57, 10.27, 18.25], [-7.7, 7.7, 18.25], [-5.14, 10.27, 20.59], [-7.7, 7.7, 21.27], [-5.14, 10.27, 23.85], [-7.7, 7.7, 24.53], [-2.57, 10.15, 26.75], [-10.03, 7.73, 27.06], [-5.15, 10.27, 26.84], [-7.47, 7.63, 29.34], [-5.01, 9.87, 29.8], [0.0, 0.01, 6.5], [2.56, 2.57, 7.23], [-12.84, 10.27, 9.48], [-0.0, 2.57, 9.48], [0.0, 0.0, 9.07], [2.57, 2.57, 11.97], [0.0, 0.0, 12.65], [2.57, 2.57, 15.23], [0.0, 0.0, 15.91], [0.0, 2.57, 18.25], [-12.84, 10.27, 18.25], [2.57, 2.57, 18.25], [0.0, 0.0, 20.59], [2.57, 2.57, 21.27], [0.0, 0.0, 23.85], [2.57, 2.57, 24.53], [-12.85, 10.2, 26.72], [0.02, 2.58, 26.84], [5.11, 5.13, 26.72], [-12.8, 12.87, 29.3], [-10.28, 15.28, 29.68], [0.0, 5.15, 6.5], [-2.57, 2.57, 7.23], [2.57, 5.14, 9.48], [-0.0, 7.71, 9.48], [0.0, 5.14, 9.07], [-2.57, 2.57, 11.97], [0.0, 5.14, 12.65], [-2.57, 2.57, 15.23], [0.0, 5.14, 15.91], [0.0, 7.7, 18.25], [2.57, 5.14, 18.25], [-2.57, 2.57, 18.25], [0.0, 5.14, 20.59], [-2.57, 2.57, 21.27], [0.0, 5.14, 23.85], [-2.57, 2.57, 24.53], [2.54, 5.16, 26.95], [0.15, 7.68, 26.95], [-0.01, 5.13, 26.63], [-2.47, 2.64, 29.3], [-0.27, 4.84, 30.09], [0.46, 5.61, 51.08], [-1.8, 6.21, 50.53], [-1.24, 3.92, 48.59], [0.48, 5.63, 46.65], [-1.82, 6.19, 46.03], [0.49, 5.64, 44.28], [-1.8, 6.2, 43.65], [-1.24, 3.91, 41.74], [0.48, 5.63, 39.82], [-1.82, 6.19, 39.2], [0.49, 5.64, 37.44], [-1.83, 6.21, 36.83], [-1.24, 3.91, 35.01], [0.52, 5.67, 33.34], [-1.65, 6.0, 32.4], [-2.4, 8.46, 51.08], [-4.65, 9.06, 50.53], [-4.09, 6.77, 48.59], [-2.37, 8.49, 46.65], [-4.67, 9.04, 46.03], [-2.37, 8.49, 44.28], [-4.66, 9.05, 43.65], [-4.09, 6.77, 41.74], [-2.38, 8.48, 39.82], [-4.67, 9.04, 39.2], [-2.37, 8.49, 37.44], [-4.64, 9.04, 36.81], [-4.1, 6.78, 34.78], [-2.39, 8.35, 32.64], [-4.69, 9.18, 32.25], [-3.54, 4.47, 51.08], [-5.8, 5.07, 50.53], [-0.09, 7.91, 48.59], [-3.52, 4.49, 46.65], [-5.81, 5.05, 46.03], [-3.51, 4.5, 44.28], [-5.8, 5.06, 43.65], [-0.09, 7.91, 41.74], [-3.52, 4.49, 39.82], [-5.81, 5.05, 39.2], [-3.51, 4.5, 37.44], [-5.81, 5.07, 36.81], [-0.19, 7.98, 34.94], [-3.47, 4.42, 33.03], [-5.76, 5.0, 32.2], [-5.25, 11.32, 51.08], [-7.51, 11.92, 50.53], [-6.94, 9.62, 48.59], [-5.23, 11.34, 46.65], [-7.53, 11.89, 46.03], [-5.22, 11.35, 44.28], [-7.51, 11.9, 43.65], [-6.94, 9.62, 41.74], [-5.23, 11.34, 39.82], [-7.53, 11.89, 39.2], [-5.22, 11.35, 37.44], [-7.52, 11.91, 36.83], [-6.89, 9.57, 34.96], [-5.22, 11.39, 33.2], [-7.48, 11.83, 32.69], [-6.39, 7.32, 51.08], [-8.65, 7.92, 50.53], [-8.08, 5.63, 48.59], [-6.37, 7.34, 46.65], [-8.67, 7.9, 46.03], [-6.36, 7.35, 44.28], [-8.65, 7.91, 43.65], [-8.08, 5.63, 41.74], [-6.37, 7.34, 39.82], [-8.67, 7.9, 39.2], [-6.36, 7.35, 37.44], [-8.65, 7.9, 36.83], [-8.04, 5.57, 34.86], [-6.51, 7.33, 32.82], [-8.73, 7.94, 32.69], [-13.24, 9.03, 51.08], [-10.36, 14.77, 50.53], [-9.8, 12.48, 48.59], [-13.22, 9.06, 46.65], [-10.38, 14.75, 46.03], [-13.21, 9.06, 44.28], [-10.36, 14.76, 43.65], [-9.8, 12.47, 41.74], [-13.22, 9.05, 39.82], [-10.38, 14.75, 39.2], [-13.21, 9.06, 37.44], [-10.36, 14.75, 36.81], [-9.86, 12.52, 34.86], [-13.23, 8.92, 32.82], [-10.42, 14.8, 32.19], [-9.24, 10.18, 51.08], [-11.5, 10.78, 50.53], [-10.94, 8.48, 48.59], [-9.22, 10.2, 46.65], [-11.52, 10.75, 46.03], [-9.21, 10.2, 44.28], [-11.51, 10.76, 43.65], [-10.94, 8.48, 41.74], [-9.22, 10.19, 39.82], [-11.52, 10.75, 39.2], [-9.21, 10.2, 37.44], [-11.52, 10.78, 36.81], [-10.99, 8.53, 34.96], [-9.17, 10.2, 33.2], [-11.38, 10.73, 32.25], [-0.68, 1.62, 51.08], [-2.94, 2.22, 50.53], [2.76, 5.06, 48.59], [-0.66, 1.64, 46.65], [-2.96, 2.19, 46.03], [-0.65, 1.64, 44.28], [-2.95, 2.2, 43.65], [2.76, 5.05, 41.74], [-0.66, 1.63, 39.82], [-2.96, 2.19, 39.2], [-0.65, 1.64, 37.44], [-2.95, 2.2, 36.84], [2.83, 4.96, 34.93], [-0.73, 1.68, 33.02], [-2.97, 2.18, 32.8], [-12.1, 13.03, 51.08], [1.05, 3.36, 50.53], [-13.79, 11.34, 48.59], [-12.08, 13.05, 46.65], [1.03, 3.33, 46.03], [-12.07, 13.06, 44.28], [1.05, 3.34, 43.65], [-13.79, 11.33, 41.74], [-12.08, 13.05, 39.82], [1.03, 3.33, 39.2], [-12.07, 13.06, 37.44], [1.06, 3.32, 36.83], [-13.79, 11.32, 34.78], [-12.21, 13.03, 32.63], [0.85, 3.51, 32.38]], "largest_force_eV_per_A": 0.048}, "run_times": ["structure search with the learned potential PET-MAD and D3 (240 atoms): 452 s on 16 vCPUs (AMD EPYC).", "r²SCAN+rVV10 potentials and edges of a bulk crystal in our DFT code, 2 runs (5 to 7 atoms): 5 to 6 s each on 16 vCPUs (AMD EPYC).", "HSE06 band edges of a bulk crystal in our DFT code, 2 runs (5 to 7 atoms): 8 to 10 s each on 16 vCPUs (AMD EPYC).", "r²SCAN+rVV10 relaxation of a slab in our DFT code, 3 runs (105 to 240 atoms): 199 to 1,373 s each on 16 vCPUs (AMD EPYC).", "r²SCAN+rVV10 single point of a slab in our DFT code (240 atoms): 439 s on 60 vCPUs (Intel Xeon).", "r²SCAN+rVV10 single point of a slab in our DFT code, 2 runs (105 to 135 atoms): 135 to 139 s each on 16 vCPUs (AMD EPYC)."]}